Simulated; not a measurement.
{"formula": "YPu4O10", "space_group": "I4/m", "property": "magnetic ordering temperature, exchange couplings and magnons", "method": {"name": "r²SCAN linear response, with a classical Monte Carlo", "program": "The DFT code and UppASD 6.0.2", "known_error": "Our tests had too few crystals with such spins to give its error, but a weak ferromagnet's temperature can be over ten times too high."}, "notes": ["These values belong to the calculated collinear order, which may well not be the real one, and another order would have others.", "The spins are turned slightly, with all the electrons free to relax, and the energy is mapped on E = −Σ J e·e over pairs of unit vectors, so a positive J favours parallel spins.", "The response is on a k-mesh of 648 points, with 162 empty bands and a smearing of 0.1 eV.", "The response leaves out the U with which the crystal was relaxed.", "The Curie–Weiss temperature is much rougher than an ordering temperature, and can have the wrong sign where couplings compete.", "The remaining notes are on the crystal's structure and ground state.", "r²SCAN+U can choose the wrong magnetic order, or give one to a crystal that really has none."], "caution": "Some of these results are doubtful; see the notes after them.", "values": {"curie_temperature_K": null}, "structure": {"cell": {"a": 8.475, "c": 5.405}, "sites": [["Y", "2a", 0, 0, 0], ["Pu", "8h", 0.2002, 0.3988, 0], ["O", "4d", 0, 0.5, 0.25], ["O", "16i", 0.0997, 0.2042, 0.2527]], "relaxed_in": "r²SCAN+U (U = 1 eV on Pu)", "starting_structure": "a guess, made by putting other elements into another crystal's structure, and relaxing or resizing it with learned potentials"}, "ground_state": {"method": "r²SCAN+U", "program": "dft", "energy_above_hull_meV_per_atom": 9, "magnetic_order": "ferromagnetic"}, "notes_on_the_results": {"notes": ["Because of the f moments of Pu, none of the figures below is given as a value.", "An oxide or a halide without a gap is often a false metal, whose couplings can be far from the real crystal's.", "In this calculation it is a metal. Its spins are Pu 3.76 μB, with what they induce around them. Spin–orbit coupling is left out, and the functional describes the f moments of Pu badly, so what follows may be far from the truth.", "The chief couplings in meV, each with the first atom's number of such neighbours: Pu–Pu +5.70 to +7.61 (9 at 3.80 Å), +3.08 (2 at 5.40 Å), +0.35 (2 at 6.60 Å), +0.12 (4 at 6.60 Å), −0.03 (2 at 6.60 Å).", "All of one atom's couplings add up to: Pu +73.3 meV. The model fades them out between 7 and 14 Å, and each sum is of the faded ones, though the chief couplings are given whole.", "In the model this order is stable against every small turn, so no spiral, canting or other order lies lower.", "In a classical Monte Carlo (UppASD) it orders at 221 K, against 284 K in mean field. The Curie–Weiss temperature is +284 K.", "Magnons, by UppASD's linear spin-wave theory without anisotropy: their band is 51 meV wide, and the stiffness D of ħω = Dq² is 107 meV Å², the geometric mean of three principal values that run from 87 to 160. That is an exchange stiffness A of 3.3 pJ/m. The higher magnons would be broadened by the electrons' spin flips.", "The remaining notes are on the crystal's structure and ground state.", "The ground state's moments on plutonium are the spins alone, without the orbital moments that spin–orbit coupling brings. The real moments on plutonium, and their order, may be quite different, or they may vanish.", "The ground state's Fermi level lies about 0.7 eV below a gap of about 0.3 eV, with 1 hole between them for every 15 atoms.", "The crystal comes out as a metal with its U, which suits insulators: a U favours moments, and an order of charges or orbitals that would open a gap can be missed."]}, "run_times": {"this_property": ["r²SCAN single point (15 atoms, 96 k-points, spin-polarised, light settings): 46 s on 4 vCPUs (Intel Xeon).", "r²SCAN single point with exchange couplings (15 atoms, 648 k-points, spin-polarised): 1.7 h on 16 vCPUs (Intel Xeon).", "UppASD, classical Heisenberg Monte Carlo temperature scan with the model's ground state and spin waves (4 spins and 514 couplings per cell, supercells of some thousands of spins): 20 s on 16 vCPUs (Intel Xeon).", "Together these used 27 vCPU-hours."]}}